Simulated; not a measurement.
{"property": "nucleation of a metal on a surface: a small cluster, flat against heaped", "metal": "Mn", "atoms": 3, "substrate": "Al(111)", "series": ["Mn clusters on Al(111), by the number of atoms", "Clusters of 3 atoms on Al(111), by the metal", "Clusters of 3 Mn atoms, by the substrate"], "slab": "The slab was cut from the bulk crystal, and its lowest 32 atoms are held. Its cell has 64 atoms.", "method": "Plane-wave PAW DFT, with a dipole correction, a 3×3 k-mesh and 0.15 eV of Gaussian smearing, from which the energies are extrapolated to none. r²SCAN+rVV10 (cutoff 510 eV) chose the structures. RPBE (420 eV) and PBEsol (420 eV) relaxed those again wherever they give a value, with no wider search. Each of these has its own lattice constant. In the DFT code each final energy had a search for lower electronic states with collinear spins, which doesn't try every magnetic order. There is no spin–orbit, zero-point or thermal term, and no vibrations were calculated. The free atom is in each method's lowest state, which needn't be the real atom's.", "search": "The learned potentials PET-MAD-S v1.6.0 and PET-OMat-S v1.0.0 (with D3) relaxed 200 random, grown and altered starts, and any that split or came within 4.3 Å of its periodic image was dropped. r²SCAN+rVV10 at 450 eV on a 2×2 k-mesh shifted off Γ began to relax 5 of their low structures, and went on with 3, of which 2 had the full settings. A potential also chose some of the relaxations' steps, but every structure here ends on DFT's own forces (at most 0.06 eV/Å, or 0.08 in the other relaxed methods).", "definitions": "A cluster is heaped if an atom sits on top of others, or stands over 1.2 Å above one and clearly further from the slab, so an upright one counts. Any other is called flat, and can be tilted, puckered or even three-dimensional. Either may be a saddle. One under which a bond of the slab has parted counts apart, as reacted. Reactions, alloying and defects weren't searched for. But for their difference, the energies are of the lower of flat and heaped, and a positive binding is a gain.", "known_errors": "This method missed our own marks against measurements. In r²SCAN+rVV10, dimers' binding on metals had a median error of 47% (0.09 eV; always guessing the measured median gives 34%), too strong in 6 of 14, with the right sign in 10 of 11 changes over 0.1 eV. Lone atoms' binding, nearly all on metals, had a median error of 26% (0.53 eV; always guessing the measured median gives 15%), too strong in 21 of 26, with the right sign in 48 of 62 changes over 0.1 eV. Whether the flat cluster of six is the lower gave the observed wetting in 50 of 59 pairs, and wrongly said 'wets' in 9 and 'does not wet' in 0, while guessing that metals alone are wetted gets 50. No nitride, silica or passivated face was among these. A search of twice the effort from another seed, on 25 random pairs of this sort, ended over 0.1 eV lower for 8 of 129 structures and as much higher for 1 (by at most 1.2 eV, or 11% of that one's binding against free atoms). It found 6 forms that the first hadn't, and missed 3. With a denser mesh (and a metal one layer thicker) or a wider sheet, the binding per atom of 12 clusters of four against free atoms moved by at most 0.09 eV (2%). Heaped less flat moved by at most 0.11 eV (10% of its mean size), but for one case whose new search missed the lowest heap, by 2.0 eV.", "doubts": ["Some of these results are doubtful; see the notes after them."], "energies_eV": {"binding per atom, against lone adatoms": {"r²SCAN+rVV10": 0.43, "RPBE": 0.47, "PBEsol": 0.66}, "binding of the last atom, against a lone adatom": {"r²SCAN+rVV10": 0.84, "RPBE": 0.9, "PBEsol": 1.23}, "binding per atom, against free atoms": {"r²SCAN+rVV10": 2.57, "RPBE": 2.32, "PBEsol": 3.17}}, "agreement_on_the_sign": {"binding per atom, against lone adatoms": "all 3 methods agree"}, "forms_not_found": {"heaped": "The potentials' search gave no heaped structure, so DFT tried none."}, "reacted_over_the_lowest_intact_in_r²SCAN+rVV10_eV": -0.03, "structures_in_r²SCAN+rVV10": {"surface_cell_ang": [[11.28, 0.0], [5.64, 9.77]], "flat": {"shape": "planar", "raised_atoms": 0, "distances_between_neighbours_ang": [2.65, 2.65, 2.65], "each_atom's_nearest_in_the_slab_ang": ["Al 2.53, Al 2.64, Al 2.82, Al 2.87", "Al 2.53, Al 2.64, Al 2.82, Al 2.87", "Al 2.53, Al 2.64, Al 2.82, Al 2.87"], "heights_over_the_clean_slab's_highest_atom_but_H_ang": [1.91, 1.91, 1.91], "largest_move_of_a_slab_atom_but_H_ang": 0.34, "atoms'_Hirshfeld_moments_muB": [4.2, 4.2, 4.2], "moment_of_the_cell_muB": 12.9, "work_function_eV": 3.88, "binding_within_the_cluster_lifted_off_and_frozen_eV": 1.9, "binding_of_that_frozen_cluster_to_the_slab_eV": 5.8, "distance_to_its_periodic_image_ang": 9.1, "atoms_from_its_middle_ang": ["Mn 0.79 -1.31 0.00", "Mn 0.73 1.34 0.00", "Mn -1.53 -0.03 0.00"], "nearest_slab_atoms_ang": ["Al -3.00 0.00 -2.05", "Al 1.50 2.60 -2.05", "Al 1.50 -2.60 -2.05", "Al 0.00 0.00 -2.16", "Al -1.36 -2.36 -1.58", "Al -1.37 2.36 -1.59", "Al 2.72 0.01 -1.59"]}, "reacted": {"shape": "planar", "distances_between_neighbours_ang": [2.53, 2.65, 2.86], "each_atom's_nearest_in_the_slab_ang": ["Al 2.62, Al 2.64, Al 2.65, Al 2.71", "Al 2.65, Al 2.66, Al 2.67, Al 2.77, Al 2.78, Al 2.80", "Al 2.61, Al 2.65, Al 2.71"], "heights_over_the_clean_slab's_highest_atom_but_H_ang": [2.07, -0.21, 1.9], "slab_bonds_parted": {"Al–Al": 17}, "largest_move_of_a_slab_atom_but_H_ang": 2.75, "atoms'_Hirshfeld_moments_muB": [4.3, 3.3, -4.1], "moment_of_the_cell_muB": 3.8, "work_function_eV": 4.01, "distance_to_its_periodic_image_ang": 8.6, "atoms_from_its_middle_ang": ["Mn -1.40 -0.22 0.82", "Mn 0.15 0.55 -1.46", "Mn 1.25 -0.32 0.64"], "nearest_slab_atoms_ang": ["Al 1.68 -2.02 -1.30", "Al -2.65 0.50 -1.37", "Al -1.13 -1.90 -1.20", "Al -2.57 2.15 0.77", "Al -1.20 -0.28 -3.58", "Al 0.08 2.05 0.86", "Al 0.21 2.18 -3.56", "Al 1.60 -0.28 -3.56", "Al 3.00 0.53 -1.23", "Al 1.62 2.97 -1.15", "Al -1.17 3.10 -1.31"]}}, "lone_adatom": {"binding_against_the_free_atom_eV": {"r²SCAN+rVV10": 2.14, "RPBE": 1.85, "PBEsol": 2.51}, "in_r²SCAN+rVV10": {"each_atom's_nearest_in_the_slab_ang": ["Al 2.62, Al 2.62, Al 2.64"], "heights_over_the_clean_slab's_highest_atom_but_H_ang": [2.0], "largest_move_of_a_slab_atom_but_H_ang": 0.07, "atoms'_Hirshfeld_moments_muB": [4.7], "moment_of_the_cell_muB": 4.8, "work_function_eV": 3.95}}, "free_atom's_unpaired_electrons": {"r²SCAN+rVV10": 5.0, "RPBE": 5.0, "PBEsol": 5.0}, "clean_slab_in_r²SCAN+rVV10": {"work_function_eV": 4.14}, "other_runs": "Those of the lone adatom, the clean slab and the other references are in this pair's record of two atoms, and each smaller cluster's in its own.", "notes_on_the_results": {"doubts": ["With 2 Mn a reacted structure lies lower in r²SCAN+rVV10, so the intact ones that the energies use are only metastable."]}, "run_times": ["search for a cluster's structures on the learned potential PET-MAD-S v1.6.0 (67 atoms): 828 s on 8 vCPUs (AMD EPYC).", "search for a cluster's structures on the learned potential PET-OMat-S v1.0.0 (67 atoms): 199 s on 8 vCPUs (AMD EPYC).", "r²SCAN+rVV10 points of a first look at a cluster (first steps chosen on PET-MAD-S v1.6.0, corrected to them), in the DFT code, 2 runs (67 atoms): 128 to 138 s each on 8 vCPUs (AMD EPYC 9755).", "r²SCAN+rVV10 points of a first look at a cluster (first steps chosen on PET-OMat-S v1.0.0, corrected to them), in the DFT code, 3 runs (67 atoms): 101 to 179 s each on 8 vCPUs (AMD EPYC, AMD EPYC 9755).", "r²SCAN+rVV10 points that relax a cluster (first steps chosen on PET-MAD-S v1.6.0, corrected to them), in the DFT code, 2 runs (67 atoms): 145 to 380 s each on 8 vCPUs (AMD EPYC).", "r²SCAN+rVV10 points that relax a cluster, with the search for lower states (first steps chosen on PET-OMat-S v1.0.0, corrected to them), in the DFT code (67 atoms): 862 s on 16 vCPUs (Intel Xeon).", "r²SCAN+rVV10 points that relax a cluster, with the search for lower states (first steps chosen on PET-MAD-S v1.6.0, corrected to them), in the DFT code (67 atoms): 288 s on 16 vCPUs (AMD EPYC).", "RPBE points that relax a cluster, with the search for lower states (first steps chosen on PET-OMat-S v1.0.0, corrected to them), in the DFT code (67 atoms): 272 s on 16 vCPUs (Intel Xeon).", "PBEsol points that relax a cluster, with the search for lower states (first steps chosen on PET-OMat-S v1.0.0, corrected to them), in the DFT code (67 atoms): 249 s on 16 vCPUs (Intel Xeon).", "r²SCAN+rVV10 single points of a cluster lifted off its slab, with the search for lower states, in the DFT code (3 atoms): 124 s on 8 vCPUs (AMD EPYC)."]}